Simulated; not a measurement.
{"material": "R-3m RbNdS₂(10-14) on Fm-3m Rb₂S(111)", "family": "junctions of semiconductors and insulators", "design": {"substrate": "Rb2S", "film": "RbNdS2", "fit": 1}, "method": "One abrupt interface between two stoichiometric slabs in vacuum, at 0 K, with the film strained to the substrate. Indices are on the axes of each space group's standard setting. Each crystal was relaxed beforehand in r²SCAN+rVV10 in VASP. The learned potential PET-MAD ranked its faces and endings, and with D3 chose the arrangement, and but for magnetic metals and some other magnets set the film's thinning and inner displacements and each slab's far face, which DFT holds as they are. r²SCAN+rVV10 in our DFT code (PAW, 480 eV, dipole correction) relaxed up to 6 Å on each side of the interface, and the same atoms of each slab alone, for up to three pairs of endings. The values are those of the pair with the highest work of separation less the cost of its two cuts, which is the potential's less what the bare slabs gain in DFT. Band edges are those of the unstrained bulk crystals in HSE06, plus any spin–orbit shift from r²SCAN in VASP, lined up by the atoms' potentials in each slab's middle, and followed to the interface along any field there.", "check_against_measurements": {"summary": "The valence offsets were compared with published measurements on 103 pairs, whatever face was measured, and the conduction offsets on 40, many of them derived from measured gaps. They were 0.91 and 0.93 eV off (root mean square). Half of the valence offsets were within 0.38 eV, but 19 missed by over 1 eV, and the worst by 3.9 eV. Sorted afterwards, those with a face that is said to be made neutral by a partly filled plane, or with a warning of a field, did no better than predicting no change, and those with a gap of over 6 eV were about 1.2 eV off. The work and the dipole are unchecked. About a fifth of the library was added after this comparison: most of its magnets, ordered alloys and semimetals, every crystal of over 24 atoms, and those with Pr, Nd or a noble gas.", "properties": {"valence offset": {"bar": "missed, with a mean error in a change of 0.92 eV, against a bar of 0.35 and 1.76 for predicting no change", "least_change_taken_as_resolved": "0.95 eV"}, "conduction offset": {"bar": "missed, with a mean error in a change of 0.70 eV, against a bar of 0.35 and 1.42 for predicting no change", "least_change_taken_as_resolved": "0.95 eV"}}}, "known_limit": "Our DFT code often warns that a k-mesh, which is shifted off Γ, lacks the crystal's symmetry. For 107 bulk crystals with that warning, the HSE06 gaps were within 0.1 eV of VASP's. Its effect on the slabs is untested.", "warnings": ["The 4f electrons of Nd are held in the core, as for a trivalent atom, by pslibrary's PAW files with an added f projector that was set by agreement with VASP.", "In real RbNdS₂, 4f levels can lie inside this gap, which may then be narrower, and neither code has them.", "Nothing tests how far the two crystals would react in time, or whether this interface could be grown. Other faces, endings or oxygen contents can give very different values."], "substrate": {"formula": "Rb2S", "space_group": "Fm-3m", "lattice_lengths_A": [7.717, 7.717, 7.717], "face": "(111)", "cells_in_the_ending": 1, "outer_planes_before_relaxing": "Rb, S at 1.1 Å, Rb at 2.2 Å", "on_the_relaxed_bare_face": "each element's outermost atom lies at a depth of 0.0 Å for Rb and 1.2 Å for S", "hse06_gap_eV": 2.96, "r2scan_rvv10_gap_without_spin_orbit_coupling_eV": 2.27, "spin_orbit_coupling_included": true, "bare_ionisation_energy_eV": 3.35, "bare_electron_affinity_eV": 0.39}, "film": {"formula": "RbNdS2", "space_group": "R-3m", "lattice_lengths_A": [4.196, 4.196, 22.913], "face": "(10-14)", "cells_in_the_ending": 1, "outer_planes_before_relaxing": "RbNdS, S at 0.4 Å", "on_the_relaxed_bare_face": "each element's outermost atom lies at a depth of 0.0 Å for Rb, 0.0 Å for S and 0.4 Å for Nd", "note": "The lattice lengths are the unstrained crystal's, and the bare levels the strained film's.", "hse06_gap_eV": 3.08, "r2scan_rvv10_gap_without_spin_orbit_coupling_eV": 2.53, "spin_orbit_coupling_included": true, "bare_ionisation_energy_eV": 5.26, "bare_electron_affinity_eV": 2.19}, "fit": "4 cells of RbNdS₂(10-14) on 6 of Rb₂S(111), with [20-2-1] along [1-21], in 154.7 Å² and 186 atoms; the film is strained by +4.5% and −2.5% in the plane and −0.5% along its normal", "values": {"valence_offset_eV": -0.22, "conduction_offset_eV": -0.11, "work_of_separation_J_per_m2": 0.38, "shortest_distance_across_A": 3.06, "interface_dipole_eV": 1.68, "alignment": "between types I and II, as the two conduction edges are nearly level"}, "standard_errors": {}, "definitions": {"valence_offset_eV": "The film's valence edge less the substrate's.", "conduction_offset_eV": "The film's conduction edge less the substrate's.", "work_of_separation_J_per_m2": "The energy to part the interface into two relaxed slabs, with the film still strained.", "shortest_distance_across_A": "The shortest distance between an atom of the substrate and one of the film.", "interface_dipole_eV": "How far joining raises the film's levels against the substrate's, from where a common vacuum level puts them."}, "search": ["the learned potential PET-MAD, with D3's dispersion, relaxed 32 placings, and has a work of separation of 0.40 J/m² for this one", "Rb₂S ends, before relaxing and in one cell of its face, in Rb, S at 1.1 Å, Rb at 2.2 Å", "RbNdS₂ ends, before relaxing and in one cell of its face, in RbNdS, S at 0.4 Å", "the potential has no spin, and was given La in place of Nd"], "other_endings": [], "bonding": "shortest distance across 3.06 Å (Nd–S, the film's atom first); contacts within 1.17 times their covalent radii and 0.7 Å of both atoms' shortest: Nd–S 1.3 per nm² at 3.06–3.07 Å, S–Rb 5.2 per nm² at 3.13–3.70 Å, Rb–Rb 2.6 per nm² at 3.47–3.84 Å, Rb–S 1.3 per nm² at 3.66–3.67 Å, Nd–Rb 1.3 per nm² at 3.73–3.74 Å", "structure": {"cell_A": [[0.0, 9.451, 0.0], [-16.37, 0.0, 0.0], [0.0, 0.0, 51.84]], "symbols": "Rb S Rb Rb S Rb Rb S Rb Rb S Rb Rb S Rb Rb S Rb Rb S Rb Rb S Rb Rb S Rb Rb S Rb Rb S Rb Rb S Rb Rb S Rb Rb S Rb Rb S Rb Rb S Rb Rb S Rb Rb S Rb Rb S Rb Rb S Rb Rb S Rb Rb S Rb Rb S Rb Rb S Rb Rb S Rb Rb S Rb Rb S Rb Rb S Rb Rb S Rb Rb S Rb S Rb Nd S S Rb Nd S S Rb Nd S S Rb Nd S S Rb Nd S S Rb Nd S S Rb Nd S S Rb Nd S S Rb Nd S S Rb Nd S S Rb Nd S S Rb Nd S S Rb Nd S S Rb Nd S S Rb Nd S S Rb Nd S S Rb Nd S S Rb Nd S S Rb Nd S S Rb Nd S S Rb Nd S S Rb Nd S S Rb Nd S S Rb Nd S", "substrate_atoms": 90, "positions_from_the_learned_potential_A": [[-8.18, 1.58, 6.79], [-10.91, 3.16, 7.96], [-10.91, 0.0, 9.11], [-10.91, 3.15, 11.34], [-10.91, -0.0, 12.45], [-8.18, 1.58, 13.56], [-10.91, -0.0, 15.79], [-8.18, 1.58, 16.91], [-10.91, 3.15, 18.02], [-8.18, 1.58, 20.25], [-10.91, 3.15, 21.36], [-10.91, 9.43, 22.41], [-10.91, 3.12, 24.63], [-10.89, 9.4, 25.7], [-8.25, 1.68, 26.7], [-10.91, 6.31, 6.79], [-13.64, 7.89, 7.96], [-13.64, 4.73, 9.11], [-13.64, 7.88, 11.34], [-13.64, 4.73, 12.45], [-10.91, 6.3, 13.56], [-13.64, 4.73, 15.79], [-10.91, 6.3, 16.91], [-13.64, 7.88, 18.02], [-10.91, 6.3, 20.25], [-13.64, 7.88, 21.36], [-13.63, 4.73, 22.41], [-13.67, 7.88, 24.76], [-13.65, 4.7, 25.69], [-10.9, 6.31, 26.52], [-2.73, 1.58, 6.79], [-5.45, 3.16, 7.96], [-5.46, 0.0, 9.11], [-5.46, 3.15, 11.34], [-5.46, -0.0, 12.45], [-2.73, 1.58, 13.56], [-5.46, -0.0, 15.79], [-2.73, 1.58, 16.91], [-5.46, 3.15, 18.02], [-2.73, 1.58, 20.25], [-5.46, 3.15, 21.36], [-5.44, 9.44, 22.48], [-5.48, 3.15, 24.64], [-5.38, 0.04, 26.16], [-2.71, 1.79, 26.5], [-5.46, 6.31, 6.79], [-8.18, 7.89, 7.96], [-8.18, 4.73, 9.11], [-8.18, 7.88, 11.34], [-8.18, 4.73, 12.45], [-5.46, 6.3, 13.56], [-8.18, 4.73, 15.79], [-5.46, 6.3, 16.91], [-8.18, 7.88, 18.02], [-5.46, 6.3, 20.25], [-8.18, 7.88, 21.36], [-8.2, 4.73, 22.4], [-8.11, 7.87, 24.77], [-8.17, 4.7, 25.68], [-5.4, 6.26, 26.64], [-13.64, 1.58, 6.79], [-16.37, 3.16, 7.96], [-16.37, 0.0, 9.11], [-16.37, 3.15, 11.34], [0.0, 0.0, 12.45], [-13.64, 1.58, 13.56], [0.0, 0.0, 15.79], [-13.64, 1.58, 16.91], [-16.37, 3.15, 18.02], [-13.64, 1.58, 20.25], [0.0, 3.15, 21.36], [-0.02, 9.43, 22.51], [-16.33, 3.15, 24.64], [-0.04, 0.03, 26.17], [-13.52, 1.69, 26.73], [-16.37, 6.31, 6.79], [-2.73, 7.89, 7.96], [-2.73, 4.73, 9.11], [-2.73, 7.88, 11.34], [-2.73, 4.73, 12.45], [-0.0, 6.3, 13.56], [-2.73, 4.73, 15.79], [0.0, 6.3, 16.91], [-2.73, 7.88, 18.02], [0.0, 6.3, 20.25], [-2.73, 7.88, 21.36], [-2.73, 4.74, 22.33], [-2.71, 7.87, 24.9], [-2.72, 4.72, 25.51], [-0.04, 6.26, 26.66], [-12.97, 2.82, 45.05], [-15.01, 5.55, 45.03], [-15.02, 0.93, 44.75], [-0.69, 8.31, 44.73], [-15.02, 0.72, 41.95], [-0.7, 3.43, 41.82], [-0.7, 8.09, 41.86], [-15.02, 6.09, 41.68], [-12.97, 8.0, 38.91], [-15.02, 1.27, 38.72], [-15.02, 6.0, 38.73], [-0.69, 4.0, 38.54], [-15.02, 5.97, 35.86], [-0.7, 8.69, 35.67], [-0.69, 3.96, 35.67], [-15.02, 1.96, 35.49], [-12.99, 3.88, 32.72], [-15.07, 6.56, 32.61], [-15.06, 1.85, 32.56], [-0.68, 9.26, 32.29], [-14.92, 1.7, 29.67], [-13.02, 4.45, 29.32], [-0.62, 9.17, 29.22], [-15.0, 7.16, 29.41], [-0.69, 2.82, 45.05], [-2.74, 5.55, 45.03], [-2.74, 0.93, 44.75], [-4.78, 8.31, 44.73], [-2.74, 0.72, 41.95], [-4.79, 3.43, 41.82], [-4.79, 8.09, 41.86], [-2.74, 6.09, 41.68], [-0.69, 8.0, 38.91], [-2.74, 1.27, 38.72], [-2.74, 6.0, 38.73], [-4.79, 4.0, 38.54], [-2.74, 5.97, 35.86], [-4.79, 8.69, 35.67], [-4.79, 3.96, 35.67], [-2.74, 1.96, 35.49], [-0.72, 3.87, 32.72], [-2.74, 6.61, 32.42], [-2.74, 1.78, 32.54], [-4.79, 9.25, 32.28], [-2.74, 1.73, 29.63], [-0.73, 4.36, 29.52], [-4.85, 9.17, 29.21], [-2.73, 7.28, 28.97], [-4.78, 2.82, 45.05], [-6.83, 5.55, 45.03], [-6.83, 0.93, 44.75], [-8.88, 8.31, 44.73], [-6.83, 0.72, 41.95], [-8.88, 3.43, 41.82], [-8.88, 8.09, 41.86], [-6.84, 6.09, 41.68], [-4.79, 8.0, 38.91], [-6.83, 1.27, 38.72], [-6.83, 6.0, 38.73], [-8.88, 4.0, 38.54], [-6.83, 5.97, 35.86], [-8.88, 8.69, 35.67], [-8.88, 3.96, 35.67], [-6.83, 1.96, 35.49], [-4.76, 3.87, 32.72], [-6.78, 6.56, 32.6], [-6.8, 1.85, 32.56], [-8.89, 9.26, 32.5], [-6.92, 1.7, 29.67], [-4.75, 4.35, 29.51], [-8.92, 9.02, 29.75], [-6.85, 7.17, 29.38], [-8.88, 2.82, 45.05], [-10.92, 5.55, 45.03], [-10.93, 0.93, 44.75], [-12.97, 8.31, 44.73], [-10.93, 0.72, 41.95], [-12.97, 3.43, 41.82], [-12.97, 8.09, 41.86], [-10.93, 6.09, 41.68], [-8.88, 8.0, 38.91], [-10.93, 1.27, 38.72], [-10.93, 6.0, 38.73], [-12.97, 4.0, 38.54], [-10.93, 5.97, 35.86], [-12.97, 8.69, 35.67], [-12.97, 3.96, 35.67], [-10.93, 1.96, 35.49], [-8.86, 3.88, 32.72], [-10.92, 6.51, 32.7], [-10.93, 1.93, 32.56], [-12.96, 9.26, 32.52], [-10.93, 1.66, 29.64], [-8.82, 4.44, 29.33], [-12.94, 9.01, 29.77], [-10.92, 7.07, 29.58]], "relaxed_positions_A": [[-8.18, 1.58, 6.79], [-10.91, 3.16, 7.96], [-10.91, 0.0, 9.11], [-10.91, 3.15, 11.34], [-10.91, 0.0, 12.45], [-8.18, 1.58, 13.56], [-10.91, 0.0, 15.79], [-8.18, 1.58, 16.91], [-10.91, 3.15, 18.02], [-8.18, 1.58, 20.25], [-10.91, 3.15, 21.36], [-10.91, 9.44, 22.36], [-10.91, 3.14, 24.62], [-10.9, 9.43, 25.57], [-8.32, 1.66, 26.75], [-10.91, 6.31, 6.79], [-13.64, 7.89, 7.96], [-13.64, 4.73, 9.11], [-13.64, 7.88, 11.34], [-13.64, 4.73, 12.45], [-10.91, 6.3, 13.56], [-13.64, 4.73, 15.79], [-10.91, 6.3, 16.91], [-13.64, 7.88, 18.02], [-10.91, 6.3, 20.25], [-13.64, 7.88, 21.36], [-13.63, 4.74, 22.42], [-13.69, 7.9, 24.78], [-13.64, 4.7, 25.7], [-10.91, 6.36, 26.51], [-2.73, 1.58, 6.79], [-5.45, 3.16, 7.96], [-5.46, 0.0, 9.11], [-5.46, 3.15, 11.34], [-5.46, 0.0, 12.45], [-2.73, 1.58, 13.56], [-5.46, 0.0, 15.79], [-2.73, 1.58, 16.91], [-5.46, 3.15, 18.02], [-2.73, 1.58, 20.25], [-5.46, 3.15, 21.36], [-5.44, 9.43, 22.54], [-5.5, 3.14, 24.67], [-5.4, 0.05, 26.24], [-2.72, 1.77, 26.48], [-5.46, 6.31, 6.79], [-8.18, 7.89, 7.96], [-8.18, 4.73, 9.11], [-8.18, 7.88, 11.34], [-8.18, 4.73, 12.45], [-5.46, 6.3, 13.56], [-8.18, 4.73, 15.79], [-5.46, 6.3, 16.91], [-8.18, 7.88, 18.02], [-5.46, 6.3, 20.25], [-8.18, 7.88, 21.36], [-8.2, 4.74, 22.42], [-8.12, 7.9, 24.79], [-8.17, 4.7, 25.7], [-5.42, 6.28, 26.67], [-13.64, 1.58, 6.79], [-16.37, 3.16, 7.96], [-16.37, 0.0, 9.11], [-16.37, 3.15, 11.34], [0.0, 0.0, 12.45], [-13.64, 1.58, 13.56], [0.0, 0.0, 15.79], [-13.64, 1.58, 16.91], [-16.37, 3.15, 18.02], [-13.64, 1.58, 20.25], [0.0, 3.15, 21.36], [-0.02, 9.43, 22.54], [-16.32, 3.14, 24.67], [-0.04, 0.05, 26.24], [-13.49, 1.66, 26.76], [-16.37, 6.31, 6.79], [-2.73, 7.89, 7.96], [-2.73, 4.73, 9.11], [-2.73, 7.88, 11.34], [-2.73, 4.73, 12.45], [0.0, 6.3, 13.56], [-2.73, 4.73, 15.79], [0.0, 6.3, 16.91], [-2.73, 7.88, 18.02], [0.0, 6.3, 20.25], [-2.73, 7.88, 21.36], [-2.73, 4.75, 22.35], [-2.72, 7.9, 25.0], [-2.72, 4.73, 25.54], [-0.03, 6.28, 26.67], [-12.97, 2.71, 44.94], [-15.01, 5.44, 44.92], [-15.02, 0.82, 44.64], [-0.69, 8.2, 44.62], [-15.02, 0.61, 41.84], [-0.69, 3.32, 41.72], [-0.69, 7.98, 41.75], [-15.02, 5.98, 41.57], [-12.97, 7.89, 38.8], [-15.02, 1.16, 38.62], [-15.02, 5.89, 38.62], [-0.69, 3.89, 38.43], [-15.02, 5.86, 35.75], [-0.69, 8.58, 35.56], [-0.69, 3.85, 35.56], [-15.02, 1.85, 35.38], [-12.99, 3.82, 32.69], [-15.07, 6.52, 32.55], [-15.06, 1.82, 32.52], [-0.68, 9.26, 32.24], [-14.91, 1.71, 29.68], [-13.02, 4.48, 29.3], [-0.61, 9.2, 29.24], [-14.98, 7.22, 29.39], [-0.69, 2.71, 44.94], [-2.73, 5.44, 44.92], [-2.74, 0.82, 44.64], [-4.78, 8.2, 44.62], [-2.74, 0.61, 41.84], [-4.79, 3.32, 41.72], [-4.79, 7.98, 41.75], [-2.74, 5.98, 41.57], [-0.69, 7.89, 38.8], [-2.74, 1.16, 38.62], [-2.74, 5.89, 38.62], [-4.78, 3.89, 38.43], [-2.74, 5.86, 35.75], [-4.79, 8.58, 35.56], [-4.78, 3.85, 35.56], [-2.74, 1.85, 35.38], [-0.71, 3.8, 32.68], [-2.74, 6.59, 32.35], [-2.74, 1.74, 32.47], [-4.8, 9.26, 32.24], [-2.74, 1.73, 29.62], [-0.73, 4.34, 29.46], [-4.86, 9.2, 29.23], [-2.74, 7.34, 28.96], [-4.78, 2.71, 44.94], [-6.83, 5.44, 44.92], [-6.83, 0.82, 44.64], [-8.87, 8.2, 44.62], [-6.83, 0.61, 41.84], [-8.88, 3.32, 41.72], [-8.88, 7.98, 41.75], [-6.83, 5.98, 41.57], [-4.78, 7.89, 38.8], [-6.83, 1.16, 38.62], [-6.83, 5.89, 38.62], [-8.88, 3.89, 38.43], [-6.83, 5.86, 35.75], [-8.88, 8.58, 35.56], [-8.88, 3.85, 35.56], [-6.83, 1.85, 35.38], [-4.76, 3.8, 32.68], [-6.78, 6.52, 32.54], [-6.79, 1.81, 32.51], [-8.89, 9.27, 32.48], [-6.94, 1.71, 29.68], [-4.74, 4.33, 29.46], [-8.91, 9.05, 29.81], [-6.86, 7.22, 29.38], [-8.87, 2.71, 44.94], [-10.92, 5.44, 44.92], [-10.92, 0.82, 44.64], [-12.97, 8.2, 44.62], [-10.92, 0.61, 41.84], [-12.97, 3.32, 41.72], [-12.97, 7.98, 41.75], [-10.93, 5.98, 41.57], [-8.88, 7.89, 38.8], [-10.92, 1.16, 38.62], [-10.92, 5.89, 38.62], [-12.97, 3.89, 38.43], [-10.92, 5.86, 35.75], [-12.97, 8.58, 35.56], [-12.97, 3.85, 35.56], [-10.92, 1.85, 35.38], [-8.86, 3.82, 32.69], [-10.92, 6.46, 32.63], [-10.92, 1.9, 32.52], [-12.95, 9.27, 32.49], [-10.92, 1.64, 29.63], [-8.82, 4.48, 29.3], [-12.94, 9.05, 29.82], [-10.92, 7.15, 29.55]], "largest_force_eV_per_A": 0.031}, "run_times": ["structure search with the learned potential PET-MAD and D3 (186 atoms): 400 s on 16 vCPUs (AMD EPYC).", "r²SCAN+rVV10 potentials and edges of a bulk crystal in our DFT code, 2 runs (3 to 4 atoms): 4 to 6 s each on 16 vCPUs (AMD EPYC).", "HSE06 band edges of a bulk crystal in our DFT code (3 atoms): 5 s on 16 vCPUs (AMD EPYC).", "HSE06 band edges of a bulk crystal in our DFT code (4 atoms): 14 s on 16 vCPUs (AMD EPYC).", "r²SCAN+rVV10 relaxation of a slab in our DFT code, 3 runs (90 to 186 atoms): 205 to 1,139 s each on 16 vCPUs (Intel Xeon).", "r²SCAN+rVV10 single point of a slab in our DFT code, 3 runs (90 to 186 atoms): 48 to 399 s each on 16 vCPUs (Intel Xeon)."]}